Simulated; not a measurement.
{"series": "Diffusion of Mg along the Σ11 (332)[1-10] symmetric tilt boundary of metals", "what_changes": "the host", "about": "These values are gathered from the members' own records, and the series may have further members that aren't given here. A pair of members is compared in the methods that have both. The methods disagree on it if two put it in opposite orders, each by more than any stated margin, and it's otherwise too close to tell if one is within that margin. Signs are counted likewise. A percentage is null where the mean size is within the margin. Agreement between methods doesn't show that they're right.", "quantities": [{"quantity": "activation energy in the easiest direction, in eV", "methods_and_checks": ["r²SCAN forms and saddles in the DFT code, from a learned potential's search, with the other methods as single points on those structures, scaled to their own lattices. They're at 0 K, with one defect in a small periodic cell. Each activation energy counts from the lowest state in its own cell, so a boundary that binds the mover can have a higher one than the crystal and still carry more. H, B, C, N and O were made to travel only as interstitials. This sort missed its lab check, of activation energies in metals. Differences between guests in one metal were off by 0.41 eV, or 148% of their measured size. Differences between metals' self-diffusion were off by 0.50 eV, or 54% of their measured size. Most guests' measurements are of the triple product, which includes segregation, and were compared with the route's top over the guest in the perfect crystal. The median of three of our higher-energy boundaries stood for a polycrystal. Each was taken in its easiest direction, though a real polycrystal needs the harder ones too."], "members": [{"member": "Al (fcc)", "r²SCAN": 0.95, "PBEsol": 0.94, "RPBE": 0.84}, {"member": "Cu (fcc)", "r²SCAN": 1.17, "PBEsol": 1.22, "RPBE": 1.0}, {"member": "Mo (bcc)", "r²SCAN": 3.19, "PBEsol": 3.24, "RPBE": 3.07}], "agreement": {"margin": 0.05, "all methods": {"on_each_member's_sign": {"agree": 3, "disagree": 0}, "on_each_pair's_order": {"agree": 3, "disagree": 0}}, "PBEsol against r²SCAN": {"on_each_member's_sign": {"agree": 3, "disagree": 0}, "on_each_pair's_order": {"agree": 3, "disagree": 0}, "mean_difference": 0.03, "mean_absolute_difference_as_percent_of_the_mean_size": 2.1, "mean_absolute_difference_in_changes_between_members_as_percent_of_their_mean_size": 2.7}, "RPBE against r²SCAN": {"on_each_member's_sign": {"agree": 3, "disagree": 0}, "on_each_pair's_order": {"agree": 3, "disagree": 0}, "mean_difference": -0.133, "mean_absolute_difference_as_percent_of_the_mean_size": 7.5, "mean_absolute_difference_in_changes_between_members_as_percent_of_their_mean_size": 2.7}}}, {"quantity": "segregation energy of the lowest state, in eV (negative where it's bound)", "methods_and_checks": ["r²SCAN forms and saddles in the DFT code, from a learned potential's search, with the other methods as single points on those structures, scaled to their own lattices. They're at 0 K, with one defect in a small periodic cell. Each activation energy counts from the lowest state in its own cell, so a boundary that binds the mover can have a higher one than the crystal and still carry more. H, B, C, N and O were made to travel only as interstitials. This sort missed its lab check, of activation energies in metals. Differences between guests in one metal were off by 0.41 eV, or 148% of their measured size. Differences between metals' self-diffusion were off by 0.50 eV, or 54% of their measured size. Most guests' measurements are of the triple product, which includes segregation, and were compared with the route's top over the guest in the perfect crystal. The median of three of our higher-energy boundaries stood for a polycrystal. Each was taken in its easiest direction, though a real polycrystal needs the harder ones too."], "members": [{"member": "Al (fcc)", "r²SCAN": -0.25, "PBEsol": -0.23, "RPBE": -0.23}, {"member": "Cu (fcc)", "r²SCAN": -0.48, "PBEsol": -0.51, "RPBE": -0.41}, {"member": "Mo (bcc)", "r²SCAN": -0.3, "PBEsol": -0.29, "RPBE": -0.3}], "agreement": {"margin": 0.05, "all methods": {"on_each_member's_sign": {"agree": 3, "disagree": 0}, "on_each_pair's_order": {"agree": 2, "disagree": 0, "too_close_to_tell": 1}}, "PBEsol against r²SCAN": {"on_each_member's_sign": {"agree": 3, "disagree": 0}, "on_each_pair's_order": {"agree": 2, "disagree": 0, "too_close_to_tell": 1}, "mean_difference": 0.0, "mean_absolute_difference_as_percent_of_the_mean_size": 5.8, "mean_absolute_difference_in_changes_between_members_as_percent_of_their_mean_size": 21.7}, "RPBE against r²SCAN": {"on_each_member's_sign": {"agree": 3, "disagree": 0}, "on_each_pair's_order": {"agree": 2, "disagree": 0, "too_close_to_tell": 1}, "mean_difference": 0.03, "mean_absolute_difference_as_percent_of_the_mean_size": 8.7, "mean_absolute_difference_in_changes_between_members_as_percent_of_their_mean_size": 30.4}}}, {"quantity": "activation energy in the easiest direction less the perfect crystal's, in eV", "methods_and_checks": ["r²SCAN forms and saddles in the DFT code, from a learned potential's search, with the other methods as single points on those structures, scaled to their own lattices. They're at 0 K, with one defect in a small periodic cell. Each activation energy counts from the lowest state in its own cell, so a boundary that binds the mover can have a higher one than the crystal and still carry more. H, B, C, N and O were made to travel only as interstitials. This sort missed its lab check, of activation energies in metals. Differences between guests in one metal were off by 0.41 eV, or 148% of their measured size. Differences between metals' self-diffusion were off by 0.50 eV, or 54% of their measured size. Most guests' measurements are of the triple product, which includes segregation, and were compared with the route's top over the guest in the perfect crystal. The median of three of our higher-energy boundaries stood for a polycrystal. Each was taken in its easiest direction, though a real polycrystal needs the harder ones too."], "members": [{"member": "Al (fcc)", "r²SCAN": -0.49, "PBEsol": -0.39, "RPBE": -0.34}, {"member": "Cu (fcc)", "r²SCAN": -0.62, "PBEsol": -0.66, "RPBE": -0.55}, {"member": "Mo (bcc)", "r²SCAN": -1.13, "PBEsol": -0.9, "RPBE": -0.79}], "agreement": {"margin": 0.05, "all methods": {"on_each_member's_sign": {"agree": 3, "disagree": 0}, "on_each_pair's_order": {"agree": 3, "disagree": 0}}, "PBEsol against r²SCAN": {"on_each_member's_sign": {"agree": 3, "disagree": 0}, "on_each_pair's_order": {"agree": 3, "disagree": 0}, "mean_difference": 0.0967, "mean_absolute_difference_as_percent_of_the_mean_size": 16.5, "mean_absolute_difference_in_changes_between_members_as_percent_of_their_mean_size": 42.2}, "RPBE against r²SCAN": {"on_each_member's_sign": {"agree": 3, "disagree": 0}, "on_each_pair's_order": {"agree": 3, "disagree": 0}, "mean_difference": 0.187, "mean_absolute_difference_as_percent_of_the_mean_size": 25.0, "mean_absolute_difference_in_changes_between_members_as_percent_of_their_mean_size": 42.2}}}, {"quantity": "activation energy of that mover's dilute flux in the easiest direction less the perfect crystal's, in eV (with the segregation energy counted)", "methods_and_checks": ["r²SCAN forms and saddles in the DFT code, from a learned potential's search, with the other methods as single points on those structures, scaled to their own lattices. They're at 0 K, with one defect in a small periodic cell. Each activation energy counts from the lowest state in its own cell, so a boundary that binds the mover can have a higher one than the crystal and still carry more. H, B, C, N and O were made to travel only as interstitials. This sort missed its lab check, of activation energies in metals. Differences between guests in one metal were off by 0.41 eV, or 148% of their measured size. Differences between metals' self-diffusion were off by 0.50 eV, or 54% of their measured size. Most guests' measurements are of the triple product, which includes segregation, and were compared with the route's top over the guest in the perfect crystal. The median of three of our higher-energy boundaries stood for a polycrystal. Each was taken in its easiest direction, though a real polycrystal needs the harder ones too."], "members": [{"member": "Al (fcc)", "r²SCAN": -0.74, "PBEsol": -0.62, "RPBE": -0.57}, {"member": "Cu (fcc)", "r²SCAN": -1.1, "PBEsol": -1.18, "RPBE": -0.96}, {"member": "Mo (bcc)", "r²SCAN": -1.42, "PBEsol": -1.19, "RPBE": -1.09}], "agreement": {"margin": 0.05, "all methods": {"on_each_member's_sign": {"agree": 3, "disagree": 0}, "on_each_pair's_order": {"agree": 2, "disagree": 0, "too_close_to_tell": 1}}, "PBEsol against r²SCAN": {"on_each_member's_sign": {"agree": 3, "disagree": 0}, "on_each_pair's_order": {"agree": 2, "disagree": 0, "too_close_to_tell": 1}, "mean_difference": 0.09, "mean_absolute_difference_as_percent_of_the_mean_size": 13.2, "mean_absolute_difference_in_changes_between_members_as_percent_of_their_mean_size": 45.6}, "RPBE against r²SCAN": {"on_each_member's_sign": {"agree": 3, "disagree": 0}, "on_each_pair's_order": {"agree": 3, "disagree": 0}, "mean_difference": 0.213, "mean_absolute_difference_as_percent_of_the_mean_size": 19.6, "mean_absolute_difference_in_changes_between_members_as_percent_of_their_mean_size": 27.9}}}]}